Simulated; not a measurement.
{"material": "P-6c2 BaTiSi₃O₉(0001) on Cmc2₁ Rb₂S₃(110)", "family": "junctions of semiconductors and insulators", "design": {"substrate": "Rb2S3", "film": "BaTiSi3O9", "fit": 1}, "method": "One abrupt interface between two stoichiometric slabs in vacuum, at 0 K, with the film strained to the substrate. Indices are on the axes of each space group's standard setting. Each crystal was relaxed beforehand in r²SCAN+rVV10 in VASP. The learned potential PET-MAD ranked its faces and endings, and with D3 chose the arrangement, and but for magnetic metals and some other magnets set the film's thinning and inner displacements and each slab's far face, which DFT holds as they are. r²SCAN+rVV10 in our DFT code (PAW, 480 eV, dipole correction) relaxed up to 6 Å on each side of the interface, and the same atoms of each slab alone, for up to three pairs of endings. The values are those of the pair with the highest work of separation less the cost of its two cuts, which is the potential's less what the bare slabs gain in DFT. Band edges are those of the unstrained bulk crystals in HSE06, plus any spin–orbit shift from r²SCAN in VASP, lined up by the atoms' potentials in each slab's middle, and followed to the interface along any field there.", "check_against_measurements": {"summary": "The valence offsets were compared with published measurements on 103 pairs, whatever face was measured, and the conduction offsets on 40, many of them derived from measured gaps. They were 0.91 and 0.93 eV off (root mean square). Half of the valence offsets were within 0.38 eV, but 19 missed by over 1 eV, and the worst by 3.9 eV. Sorted afterwards, those with a face that is said to be made neutral by a partly filled plane, or with a warning of a field, did no better than predicting no change, and those with a gap of over 6 eV were about 1.2 eV off. The work and the dipole are unchecked. About a fifth of the library was added after this comparison: most of its magnets, ordered alloys and semimetals, every crystal of over 24 atoms, and those with Pr, Nd or a noble gas.", "properties": {"valence offset": {"bar": "missed, with a mean error in a change of 0.92 eV, against a bar of 0.35 and 1.76 for predicting no change", "least_change_taken_as_resolved": "0.95 eV"}, "conduction offset": {"bar": "missed, with a mean error in a change of 0.70 eV, against a bar of 0.35 and 1.42 for predicting no change", "least_change_taken_as_resolved": "0.95 eV"}}}, "warnings": ["Only those faces of BaTiSi₃O₉ that have small cells were tried, so it may have one of lower energy.", "Nothing tests how far the two crystals would react in time, or whether this interface could be grown. Other faces, endings or oxygen contents can give very different values."], "caution": "Some of these results are doubtful; see the notes after them.", "substrate": {"formula": "Rb2S3", "space_group": "Cmc2_1", "lattice_lengths_A": [7.463, 10.368, 7.638], "face": "(110)", "cells_in_the_ending": 1, "outer_planes_before_relaxing": "RbS, S at 1.3 Å, RbS at 2.1 Å, RbS at 3.1 Å", "on_the_relaxed_bare_face": "each element's outermost atom lies at a depth of 0.0 Å for S and 0.0 Å for Rb", "hse06_gap_eV": 2.4, "r2scan_rvv10_gap_without_spin_orbit_coupling_eV": 1.59, "spin_orbit_coupling_included": true, "bare_ionisation_energy_eV": 4.1, "bare_electron_affinity_eV": 1.71}, "film": {"formula": "BaTiSi3O9", "space_group": "P-6c2", "lattice_lengths_A": [6.63, 6.63, 9.784], "face": "(0001)", "cells_in_the_ending": 2, "outer_planes_before_relaxing": "O₃, Ba₂Ti₂ at 1.1 Å, O₆ at 2.2 Å", "on_the_relaxed_bare_face": "each element's outermost atom lies at a depth of 0.0 Å for O, 1.1 Å for Ba, 1.2 Å for Ti and 3.7 Å for Si", "note": "The lattice lengths are the unstrained crystal's, and the bare levels the strained film's.", "hse06_gap_eV": 5.07, "r2scan_rvv10_gap_without_spin_orbit_coupling_eV": 3.72, "spin_orbit_coupling_included": true, "bare_ionisation_energy_eV": 7.98, "bare_electron_affinity_eV": 2.91}, "fit": "4 cells of BaTiSi₃O₉(0001) on 3 of Rb₂S₃(110), with [1-210] along [1-10], in 146.4 Å² and 314 atoms; the film is strained by −0.2% and −3.7% in the plane and +1.7% along its normal", "values": {"valence_offset_eV": -2.65, "conduction_offset_eV": 0.02, "work_of_separation_J_per_m2": 0.45, "shortest_distance_across_A": 2.57, "interface_dipole_eV": 1.23, "alignment": "between types I and II, as the two conduction edges are nearly level"}, "standard_errors": {}, "definitions": {"valence_offset_eV": "The film's valence edge less the substrate's.", "conduction_offset_eV": "The film's conduction edge less the substrate's.", "work_of_separation_J_per_m2": "The energy to part the interface into two relaxed slabs, with the film still strained.", "shortest_distance_across_A": "The shortest distance between an atom of the substrate and one of the film.", "interface_dipole_eV": "How far joining raises the film's levels against the substrate's, from where a common vacuum level puts them."}, "search": ["the learned potential PET-MAD, with D3's dispersion, relaxed 64 placings of 2 pairs of endings, and has a work of separation of 0.52 J/m² for this one", "Rb₂S₃ ends, before relaxing and in one cell of its face, in RbS, S at 1.3 Å, RbS at 2.1 Å, RbS at 3.1 Å", "BaTiSi₃O₉(0001) is made neutral by a partly filled outer plane, and ends, before relaxing and in 2 cells of its face, in O₃, Ba₂Ti₂ at 1.1 Å, O₆ at 2.2 Å"], "other_endings": ["in the same DFT with BaTiSi₃O₉ ending in O₃, Si₆O₆ at 1.3 Å, O₆ at 2.7 Å, which ranks 0.04 J/m² behind: valence offset −3.10 eV, conduction offset −0.43 eV, dipole +1.08 eV and work of separation 0.42 J/m², with a bare ionisation energy of 8.28 eV for BaTiSi₃O₉ and Si–S nearest across (its joined cell's furthest atom, of O, moved 1.87 Å; less sure, for a rearranged joined cell and a rearranged bare slab)"], "bonding": "shortest distance across 2.57 Å (Ti–S, the film's atom first); contacts within 1.17 times their covalent radii and 0.7 Å of both atoms' shortest: Ti–S 0.7 per nm² at 2.57 Å, O–Rb 5.5 per nm² at 2.63–3.23 Å, Ba–S 2.0 per nm² at 3.17–3.73 Å", "structure": {"cell_A": [[6.388, 0.0, 0.0], [0.0, 22.915, 0.0], [0.0, 0.0, 51.2]], "symbols": "Rb S S Rb S S Rb S S Rb Rb S S Rb S S Rb S S Rb Rb S S Rb S S Rb S S Rb Rb S S Rb S S Rb S S Rb Rb S S Rb S S Rb S S Rb Rb S S Rb S S Rb S S Rb Rb S S Rb S S Rb S S Rb Rb S S Rb S S Rb S S Rb Rb S S Rb S S Rb S S Rb O O O Si Si Si O O O Si Si Si O O O O O O O O O Ba Ti Ba Ti O O O O O O Si Si Si O O O Si Si Si O O O O O O O O O Ba Ti Ba Ti O O O O O O Si Si Si O O O Si Si Si O O O O O O O O O Ba Ti Ba Ti O O O O O O Si Si Si O O O Si Si Si O O O O O O O O O Ba Ti Ba Ti O O O O O O Si Si Si O O O Si Si Si O O O O O O O O O Ba Ti Ba Ti O O O O O O Si Si Si O O O Si Si Si O O O O O O O O O Ba Ti Ba Ti O O O O O O Si Si Si O O O Si Si Si O O O O O O O O O Ba Ti Ba Ti O O O O O O Si Si Si O O O Si Si Si O O O O O O O O O Ba Ti Ba Ti O O O", "substrate_atoms": 90, "positions_from_the_learned_potential_A": [[0.75, 0.17, 6.77], [3.95, 0.98, 6.74], [2.84, 2.27, 7.93], [3.65, 5.79, 8.56], [0.47, 5.08, 8.8], [2.24, 1.22, 9.63], [5.45, 2.1, 9.77], [6.28, 6.23, 10.45], [4.93, 5.06, 11.53], [1.73, 3.84, 11.8], [2.93, 0.02, 12.67], [6.15, 1.25, 12.93], [4.81, 2.42, 14.02], [5.66, 5.95, 14.63], [2.49, 5.07, 14.89], [4.2, 1.25, 15.64], [1.03, 2.13, 15.9], [1.88, 6.24, 16.51], [0.54, 5.07, 17.6], [3.76, 3.84, 17.86], [5.08, 0.04, 18.76], [2.0, 1.27, 18.95], [0.63, 2.36, 20.07], [1.21, 5.99, 20.68], [4.24, 4.9, 21.27], [0.02, 1.1, 21.59], [3.36, 1.89, 22.66], [4.01, 6.15, 22.92], [2.92, 5.15, 24.44], [0.19, 3.77, 23.16], [0.75, 7.81, 6.77], [3.95, 8.62, 6.74], [2.84, 9.91, 7.93], [3.65, 13.43, 8.56], [0.47, 12.72, 8.8], [2.24, 8.86, 9.63], [5.45, 9.74, 9.77], [6.28, 13.87, 10.45], [4.93, 12.7, 11.53], [1.73, 11.48, 11.8], [2.93, 7.66, 12.67], [6.15, 8.89, 12.93], [4.81, 10.06, 14.02], [5.66, 13.59, 14.63], [2.49, 12.71, 14.89], [4.2, 8.89, 15.64], [1.03, 9.77, 15.9], [1.88, 13.87, 16.51], [0.54, 12.71, 17.6], [3.76, 11.48, 17.86], [4.79, 7.57, 18.6], [1.73, 8.85, 19.0], [0.23, 9.93, 19.97], [1.0, 13.74, 20.73], [4.14, 12.98, 20.61], [5.83, 8.67, 21.43], [2.64, 9.3, 22.32], [3.67, 13.88, 22.42], [2.51, 12.54, 23.48], [5.78, 11.55, 22.99], [0.75, 15.45, 6.77], [3.95, 16.26, 6.74], [2.84, 17.55, 7.93], [3.65, 21.07, 8.56], [0.47, 20.36, 8.8], [2.24, 16.5, 9.63], [5.45, 17.38, 9.77], [6.28, 21.51, 10.45], [4.93, 20.34, 11.53], [1.73, 19.12, 11.8], [2.93, 15.3, 12.67], [6.15, 16.53, 12.93], [4.81, 17.69, 14.02], [5.66, 21.23, 14.63], [2.49, 20.35, 14.89], [4.2, 16.53, 15.64], [1.03, 17.41, 15.9], [1.88, 21.51, 16.51], [0.54, 20.35, 17.6], [3.76, 19.12, 17.86], [4.84, 15.49, 18.72], [1.65, 16.64, 19.09], [0.3, 17.8, 20.19], [1.39, 21.16, 20.72], [4.59, 20.31, 20.87], [5.99, 16.62, 21.76], [2.8, 17.47, 22.27], [4.09, 21.62, 22.38], [2.9, 20.54, 23.7], [6.07, 20.06, 24.36], [2.25, 19.54, 44.46], [3.71, 17.51, 44.35], [4.89, 0.65, 44.3], [1.26, 2.71, 43.44], [3.17, 4.76, 43.6], [3.92, 1.76, 43.58], [1.64, 4.14, 44.03], [4.12, 3.37, 43.88], [2.25, 1.55, 43.93], [3.88, 19.24, 43.88], [5.43, 22.09, 43.57], [0.72, 19.61, 43.83], [4.16, 21.1, 43.67], [0.43, 21.27, 43.97], [5.6, 19.06, 44.28], [3.67, 19.11, 42.25], [0.96, 18.88, 42.35], [3.02, 16.52, 42.03], [0.12, 2.54, 42.41], [3.9, 1.41, 42.02], [6.0, 22.66, 42.15], [5.59, 5.21, 41.21], [2.42, 18.34, 41.13], [2.3, 21.99, 41.52], [5.54, 1.16, 40.96], [1.77, 19.83, 39.99], [3.93, 18.25, 39.9], [1.5, 17.07, 39.96], [4.99, 2.69, 39.96], [0.78, 1.12, 40.0], [4.66, 22.82, 39.92], [4.09, 2.74, 38.63], [1.93, 4.8, 38.63], [1.27, 1.86, 38.63], [3.48, 4.26, 38.63], [0.96, 3.47, 38.63], [2.88, 1.66, 38.63], [0.9, 19.92, 38.63], [5.13, 21.98, 38.63], [4.46, 19.05, 38.63], [0.28, 21.45, 38.63], [4.15, 20.66, 38.63], [6.08, 18.84, 38.63], [3.98, 18.34, 37.27], [1.58, 17.05, 37.28], [1.73, 19.81, 37.26], [0.79, 1.15, 37.27], [4.78, 22.78, 37.28], [4.92, 2.63, 37.26], [5.61, 5.01, 36.15], [2.42, 18.4, 36.14], [2.42, 22.19, 36.15], [5.61, 1.21, 36.14], [0.85, 18.33, 35.01], [3.25, 17.05, 35.01], [3.11, 19.81, 35.02], [4.05, 1.15, 35.01], [0.06, 22.77, 35.01], [6.3, 2.63, 35.02], [0.75, 2.74, 33.66], [2.9, 4.79, 33.66], [3.57, 1.86, 33.66], [1.36, 4.26, 33.65], [3.88, 3.47, 33.66], [1.95, 1.66, 33.66], [3.94, 19.92, 33.66], [6.1, 21.98, 33.66], [0.37, 19.05, 33.66], [4.55, 21.45, 33.65], [0.69, 20.66, 33.66], [5.15, 18.84, 33.66], [3.11, 19.81, 32.29], [0.86, 18.34, 32.3], [3.25, 17.05, 32.3], [6.3, 2.63, 32.29], [4.05, 1.15, 32.3], [0.06, 22.77, 32.3], [5.61, 5.01, 31.17], [2.42, 18.4, 31.17], [2.42, 22.19, 31.17], [5.61, 1.21, 31.17], [1.72, 19.87, 30.0], [3.87, 18.31, 29.88], [1.54, 17.09, 30.06], [4.78, 2.71, 30.24], [0.6, 1.13, 29.86], [4.72, 22.74, 29.97], [4.05, 2.68, 28.82], [1.92, 4.84, 28.58], [1.2, 1.95, 28.63], [3.46, 4.23, 28.55], [0.9, 3.55, 28.71], [2.79, 1.67, 28.86], [0.83, 19.94, 28.69], [5.05, 21.99, 28.59], [4.45, 19.01, 28.57], [0.24, 21.47, 28.56], [4.13, 20.62, 28.53], [6.06, 18.83, 28.71], [4.08, 18.35, 27.1], [1.55, 16.8, 27.41], [1.57, 19.75, 27.24], [0.98, 1.41, 27.12], [4.69, 22.75, 27.22], [5.02, 2.42, 27.61], [5.44, 4.59, 26.49], [2.31, 18.2, 26.51], [2.28, 22.2, 26.38], [5.77, 1.08, 26.1], [1.81, 17.88, 24.92], [0.15, 22.72, 25.17], [5.28, 2.36, 24.98], [2.25, 8.08, 44.46], [3.71, 6.06, 44.35], [4.89, 12.1, 44.3], [1.26, 14.17, 43.44], [3.17, 16.22, 43.6], [3.92, 13.21, 43.58], [1.64, 15.6, 44.03], [4.12, 14.83, 43.88], [2.25, 13.01, 43.93], [3.88, 7.78, 43.88], [5.43, 10.63, 43.57], [0.72, 8.15, 43.83], [4.16, 9.64, 43.67], [0.43, 9.82, 43.97], [5.6, 7.6, 44.28], [3.67, 7.65, 42.25], [0.96, 7.43, 42.35], [3.02, 5.06, 42.03], [0.12, 14.0, 42.41], [3.9, 12.86, 42.02], [6.0, 11.21, 42.15], [5.59, 16.67, 41.21], [2.42, 6.89, 41.13], [2.3, 10.53, 41.52], [5.54, 12.62, 40.96], [1.77, 8.37, 39.99], [3.93, 6.79, 39.9], [1.5, 5.61, 39.96], [4.99, 14.15, 39.96], [0.78, 12.58, 40.0], [4.66, 11.37, 39.92], [4.09, 14.19, 38.63], [1.93, 16.25, 38.63], [1.27, 13.32, 38.63], [3.48, 15.72, 38.63], [0.96, 14.93, 38.63], [2.88, 13.11, 38.63], [0.9, 8.47, 38.63], [5.13, 10.52, 38.63], [4.46, 7.59, 38.63], [0.28, 9.99, 38.63], [4.15, 9.2, 38.63], [6.08, 7.38, 38.63], [3.98, 6.88, 37.27], [1.58, 5.59, 37.28], [1.73, 8.36, 37.26], [0.79, 12.61, 37.27], [4.78, 11.32, 37.28], [4.92, 14.08, 37.26], [5.61, 16.46, 36.15], [2.42, 6.94, 36.14], [2.42, 10.74, 36.15], [5.61, 12.67, 36.14], [0.85, 6.88, 35.01], [3.25, 5.59, 35.01], [3.11, 8.35, 35.02], [4.05, 12.6, 35.01], [0.06, 11.32, 35.01], [6.3, 14.08, 35.02], [0.75, 14.19, 33.66], [2.9, 16.25, 33.66], [3.57, 13.32, 33.66], [1.36, 15.72, 33.65], [3.88, 14.93, 33.66], [1.95, 13.11, 33.66], [3.94, 8.47, 33.66], [6.1, 10.52, 33.66], [0.37, 7.59, 33.66], [4.55, 9.99, 33.65], [0.69, 9.2, 33.66], [5.15, 7.39, 33.66], [3.11, 8.35, 32.29], [0.86, 6.88, 32.3], [3.25, 5.59, 32.3], [6.3, 14.08, 32.29], [4.05, 12.61, 32.3], [0.06, 11.32, 32.3], [5.61, 16.46, 31.17], [2.42, 6.94, 31.17], [2.42, 10.73, 31.17], [5.61, 12.67, 31.17], [1.72, 8.4, 30.08], [3.95, 6.84, 29.97], [1.6, 5.67, 29.92], [5.03, 14.1, 30.07], [0.77, 12.45, 29.99], [4.78, 11.25, 30.09], [4.2, 14.21, 28.7], [1.95, 16.14, 28.85], [1.38, 13.27, 28.76], [3.51, 15.72, 28.82], [1.0, 14.85, 28.93], [2.98, 13.14, 28.86], [0.88, 8.47, 28.73], [5.1, 10.53, 28.69], [4.49, 7.58, 28.66], [0.26, 9.97, 28.61], [4.15, 9.17, 28.62], [6.09, 7.36, 28.74], [4.11, 6.88, 27.23], [1.57, 5.52, 27.15], [1.74, 8.26, 27.39], [1.06, 12.73, 27.28], [4.68, 11.4, 27.42], [5.01, 14.15, 27.34], [6.06, 15.72, 25.65], [2.55, 7.05, 26.22], [2.44, 10.59, 26.23], [5.9, 12.39, 26.25], [2.73, 8.18, 24.96], [0.13, 10.96, 25.44], [5.76, 13.52, 24.89]], "relaxed_positions_A": [[0.75, 0.17, 6.77], [3.95, 0.98, 6.74], [2.84, 2.27, 7.93], [3.65, 5.79, 8.56], [0.47, 5.08, 8.8], [2.24, 1.22, 9.63], [5.45, 2.1, 9.77], [6.28, 6.23, 10.45], [4.93, 5.06, 11.53], [1.73, 3.84, 11.8], [2.93, 0.02, 12.67], [6.15, 1.25, 12.93], [4.81, 2.42, 14.02], [5.66, 5.95, 14.63], [2.49, 5.07, 14.89], [4.2, 1.25, 15.64], [1.03, 2.13, 15.9], [1.88, 6.24, 16.51], [0.54, 5.07, 17.6], [3.76, 3.84, 17.86], [5.1, 0.02, 18.7], [2.07, 1.28, 19.02], [0.62, 2.33, 20.07], [1.2, 6.01, 20.64], [4.18, 4.88, 21.3], [-0.0, 1.05, 21.59], [3.31, 1.85, 22.48], [3.99, 6.15, 22.93], [2.88, 5.19, 24.47], [0.19, 3.74, 23.09], [0.75, 7.81, 6.77], [3.95, 8.62, 6.74], [2.84, 9.91, 7.93], [3.65, 13.43, 8.56], [0.47, 12.72, 8.8], [2.24, 8.86, 9.63], [5.45, 9.74, 9.77], [6.28, 13.87, 10.45], [4.93, 12.7, 11.53], [1.73, 11.48, 11.8], [2.93, 7.66, 12.67], [6.15, 8.89, 12.93], [4.81, 10.06, 14.02], [5.66, 13.59, 14.63], [2.49, 12.71, 14.89], [4.2, 8.89, 15.64], [1.03, 9.77, 15.9], [1.88, 13.87, 16.51], [0.54, 12.71, 17.6], [3.76, 11.48, 17.86], [4.83, 7.6, 18.58], [1.78, 8.83, 19.0], [0.29, 9.91, 19.99], [1.04, 13.74, 20.73], [4.16, 12.89, 20.61], [5.91, 8.66, 21.48], [2.75, 9.41, 22.23], [3.76, 13.86, 22.41], [2.68, 12.55, 23.59], [5.92, 11.58, 22.96], [0.75, 15.45, 6.77], [3.95, 16.26, 6.74], [2.84, 17.55, 7.93], [3.65, 21.07, 8.56], [0.47, 20.36, 8.8], [2.24, 16.5, 9.63], [5.45, 17.38, 9.77], [6.28, 21.51, 10.45], [4.93, 20.34, 11.53], [1.73, 19.12, 11.8], [2.93, 15.3, 12.67], [6.15, 16.53, 12.93], [4.81, 17.69, 14.02], [5.66, 21.23, 14.63], [2.49, 20.35, 14.89], [4.2, 16.53, 15.64], [1.03, 17.41, 15.9], [1.88, 21.51, 16.51], [0.54, 20.35, 17.6], [3.76, 19.12, 17.86], [4.86, 15.46, 18.73], [1.65, 16.65, 19.15], [0.31, 17.79, 20.3], [1.41, 21.14, 20.67], [4.62, 20.3, 20.88], [6.03, 16.56, 21.87], [2.87, 17.42, 22.23], [4.08, 21.62, 22.38], [2.94, 20.47, 23.71], [6.12, 20.01, 24.17], [2.23, 19.55, 44.43], [3.69, 17.52, 44.32], [4.87, 0.65, 44.28], [1.25, 2.72, 43.41], [3.16, 4.77, 43.57], [3.9, 1.76, 43.55], [1.62, 4.15, 44.0], [4.1, 3.38, 43.85], [2.24, 1.56, 43.9], [3.86, 19.24, 43.86], [5.42, 22.1, 43.54], [0.7, 19.62, 43.8], [4.14, 21.1, 43.64], [0.41, 21.28, 43.94], [5.58, 19.07, 44.25], [3.65, 19.11, 42.22], [0.94, 18.89, 42.32], [3.01, 16.52, 42.0], [0.11, 2.55, 42.39], [3.88, 1.41, 41.99], [5.98, 22.67, 42.12], [5.58, 5.22, 41.18], [2.4, 18.35, 41.1], [2.28, 22.0, 41.49], [5.52, 1.16, 40.94], [1.76, 19.83, 39.96], [3.91, 18.25, 39.88], [1.48, 17.07, 39.93], [4.98, 2.7, 39.93], [0.77, 1.13, 39.97], [4.64, 22.83, 39.89], [4.07, 2.74, 38.6], [1.91, 4.8, 38.6], [1.25, 1.87, 38.6], [3.46, 4.27, 38.6], [0.94, 3.48, 38.6], [2.87, 1.66, 38.6], [0.88, 19.93, 38.6], [5.11, 21.99, 38.6], [4.44, 19.06, 38.6], [0.27, 21.45, 38.6], [4.13, 20.67, 38.6], [6.06, 18.85, 38.6], [3.96, 18.34, 37.24], [1.56, 17.06, 37.25], [1.71, 19.82, 37.24], [0.77, 1.16, 37.24], [4.76, 22.79, 37.25], [4.9, 2.63, 37.24], [5.59, 5.01, 36.12], [2.4, 18.4, 36.12], [2.4, 22.2, 36.12], [5.59, 1.22, 36.12], [0.84, 18.34, 34.99], [3.24, 17.05, 34.98], [3.09, 19.82, 34.99], [4.03, 1.15, 34.99], [0.04, 22.78, 34.98], [6.28, 2.63, 34.99], [0.73, 2.74, 33.63], [2.89, 4.8, 33.63], [3.55, 1.87, 33.63], [1.34, 4.27, 33.63], [3.86, 3.48, 33.63], [1.93, 1.66, 33.63], [3.92, 19.93, 33.63], [6.08, 21.99, 33.63], [0.36, 19.05, 33.63], [4.54, 21.45, 33.63], [0.67, 20.66, 33.63], [5.13, 18.85, 33.63], [3.09, 19.82, 32.26], [0.84, 18.34, 32.27], [3.23, 17.05, 32.27], [6.29, 2.63, 32.26], [4.03, 1.16, 32.27], [0.04, 22.78, 32.27], [5.59, 5.01, 31.14], [2.4, 18.4, 31.14], [2.4, 22.2, 31.14], [5.59, 1.22, 31.14], [1.71, 19.87, 29.98], [3.88, 18.32, 29.9], [1.52, 17.09, 30.05], [4.77, 2.7, 30.22], [0.59, 1.14, 29.85], [4.71, 22.73, 29.98], [4.04, 2.7, 28.8], [1.91, 4.85, 28.57], [1.2, 1.95, 28.6], [3.45, 4.24, 28.56], [0.9, 3.55, 28.7], [2.79, 1.68, 28.86], [0.83, 19.96, 28.66], [5.04, 21.99, 28.59], [4.45, 19.01, 28.57], [0.23, 21.48, 28.56], [4.12, 20.61, 28.54], [6.06, 18.84, 28.71], [4.07, 18.32, 27.13], [1.52, 16.82, 27.4], [1.57, 19.76, 27.21], [1.0, 1.4, 27.1], [4.66, 22.77, 27.25], [5.03, 2.45, 27.6], [5.45, 4.61, 26.43], [2.3, 18.19, 26.48], [2.28, 22.19, 26.29], [5.76, 1.08, 26.1], [1.83, 17.83, 24.9], [0.09, 22.68, 25.19], [5.3, 2.36, 24.97], [2.23, 8.09, 44.43], [3.69, 6.06, 44.32], [4.87, 12.11, 44.28], [1.25, 14.18, 43.41], [3.16, 16.23, 43.57], [3.9, 13.22, 43.55], [1.62, 15.61, 44.0], [4.1, 14.84, 43.85], [2.24, 13.02, 43.9], [3.86, 7.79, 43.86], [5.42, 10.64, 43.54], [0.7, 8.16, 43.8], [4.14, 9.65, 43.64], [0.41, 9.82, 43.94], [5.58, 7.61, 44.25], [3.65, 7.66, 42.22], [0.94, 7.43, 42.32], [3.01, 5.07, 42.0], [0.11, 14.01, 42.39], [3.88, 12.87, 41.99], [5.98, 11.21, 42.12], [5.58, 16.68, 41.18], [2.4, 6.89, 41.1], [2.28, 10.54, 41.49], [5.52, 12.62, 40.94], [1.76, 8.38, 39.96], [3.91, 6.8, 39.88], [1.48, 5.61, 39.93], [4.98, 14.16, 39.93], [0.77, 12.59, 39.97], [4.64, 11.37, 39.89], [4.07, 14.2, 38.6], [1.91, 16.26, 38.6], [1.25, 13.33, 38.6], [3.46, 15.72, 38.6], [0.94, 14.94, 38.6], [2.87, 13.12, 38.6], [0.88, 8.47, 38.6], [5.11, 10.53, 38.6], [4.44, 7.6, 38.6], [0.27, 10.0, 38.6], [4.13, 9.21, 38.6], [6.06, 7.39, 38.6], [3.96, 6.89, 37.24], [1.56, 5.6, 37.25], [1.71, 8.36, 37.24], [0.77, 12.61, 37.24], [4.76, 11.33, 37.25], [4.9, 14.09, 37.24], [5.59, 16.47, 36.12], [2.4, 6.95, 36.12], [2.4, 10.74, 36.12], [5.59, 12.68, 36.12], [0.84, 6.88, 34.99], [3.24, 5.59, 34.98], [3.09, 8.36, 34.99], [4.03, 12.61, 34.99], [0.04, 11.32, 34.98], [6.28, 14.09, 34.99], [0.73, 14.2, 33.63], [2.89, 16.26, 33.63], [3.55, 13.33, 33.63], [1.34, 15.72, 33.63], [3.86, 14.93, 33.63], [1.93, 13.12, 33.63], [3.92, 8.47, 33.63], [6.08, 10.53, 33.63], [0.36, 7.6, 33.63], [4.54, 10.0, 33.63], [0.67, 9.21, 33.63], [5.13, 7.39, 33.63], [3.09, 8.36, 32.26], [0.84, 6.89, 32.27], [3.23, 5.59, 32.27], [6.29, 14.09, 32.26], [4.03, 12.61, 32.27], [0.04, 11.32, 32.27], [5.59, 16.47, 31.14], [2.4, 6.95, 31.14], [2.4, 10.74, 31.14], [5.59, 12.67, 31.14], [1.71, 8.4, 30.06], [3.94, 6.85, 29.97], [1.59, 5.66, 29.92], [5.02, 14.1, 30.03], [0.78, 12.47, 30.01], [4.77, 11.25, 30.09], [4.18, 14.23, 28.66], [1.93, 16.15, 28.83], [1.37, 13.27, 28.76], [3.49, 15.74, 28.82], [0.98, 14.85, 28.93], [2.97, 13.15, 28.86], [0.87, 8.48, 28.7], [5.07, 10.54, 28.68], [4.47, 7.59, 28.65], [0.23, 9.98, 28.62], [4.12, 9.18, 28.63], [6.08, 7.37, 28.73], [4.09, 6.89, 27.23], [1.54, 5.53, 27.15], [1.71, 8.29, 27.35], [1.02, 12.71, 27.3], [4.64, 11.42, 27.43], [4.97, 14.18, 27.3], [6.03, 15.8, 25.52], [2.55, 7.07, 26.18], [2.42, 10.61, 26.17], [5.87, 12.44, 26.23], [2.79, 8.22, 24.94], [0.06, 10.97, 25.47], [5.89, 13.57, 24.87]], "largest_force_eV_per_A": 0.06}, "notes_on_the_results": {"warnings": ["In the slab of BaTiSi₃O₉, the elements' potentials have shifted from the bulk's by amounts that differ by 0.40 eV, and their mean places its edges.", "BaTiSi₃O₉'s bare levels, and so the dipole, are those of its partly filled plane, and may be far from a real surface's. So may the line-up, where the crystals hardly bond.", "The joined cell has rearranged, moving an atom of O in BaTiSi₃O₉ by 2.4 Å, and another search could end elsewhere.", "Alone, the slab of BaTiSi₃O₉ has rearranged, moving an atom of O by 1.8 Å. Its bare levels are that slab's, and the work is measured against it."]}, "run_times": ["structure search with the learned potential PET-MAD and D3 (314 atoms): 1,714 s on 16 vCPUs (AMD EPYC).", "r²SCAN+rVV10 potentials and edges of a bulk crystal in our DFT code, 2 runs (10 to 28 atoms): 8 to 9 s each on 16 vCPUs (AMD EPYC).", "HSE06 band edges of a bulk crystal in our DFT code (10 atoms): 13 s on 16 vCPUs (AMD EPYC).", "HSE06 band edges of a bulk crystal in our DFT code (28 atoms): 24 s on 60 vCPUs (Intel Xeon).", "r²SCAN+rVV10 relaxation of a slab in our DFT code, 2 runs (314 atoms): 1,079 to 1,935 s each on 60 vCPUs (Intel Xeon).", "r²SCAN+rVV10 single point of a slab in our DFT code, 2 runs (314 atoms): 342 to 481 s each on 60 vCPUs (Intel Xeon).", "r²SCAN+rVV10 relaxation of a slab in our DFT code, 3 runs (90 to 224 atoms): 435 to 1,799 s each on 16 vCPUs (Intel Xeon).", "r²SCAN+rVV10 single point of a slab in our DFT code, 3 runs (90 to 224 atoms): 67 to 496 s each on 16 vCPUs (Intel Xeon)."]}